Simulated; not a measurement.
{"material": "Ta2Be", "structure_type": "space group I4/mcm", "space_group": "I4/mcm (140)", "method": "Plane-wave PAW DFT, on a perfect, fully ordered crystal. r²SCAN, PBEsol and RPBE each relaxed it at 0 K within its space group, and searched its primitive cell for a lower electronic or magnetic state. Each keeps its own lattice. The main method is r²SCAN, whose lattice and moments any further method takes, with no such search. Spin–orbit coupling is left out unless it's named. The values are thermal means at 295 K over the interpolated bands' Fermi surface, of both spins. ρλ is the resistivity times the mean free path if every state has the same path, and at equal specularity and reflection a lower one usually means that walls and grain boundaries cost less. Its mean is that of the mean conductivity. The ballistic conductance is per area of the named plane. Sheets are counted in the double-zone scheme where the space group sticks bands together. A separate HSE06 run did search for a lower state, and the doubts give its result. These values have no lab check of their own.", "conventional_cell_by_method": {"r²SCAN": {"a_A": 6.0134, "c_A": 4.8921}, "PBEsol": {"a_A": 5.9884, "c_A": 4.8356}, "RPBE": {"a_A": 6.0732, "c_A": 4.9356}}, "primitive_cell_in_r²SCAN": {"vectors_A": [[-3.0067, 3.0067, 2.446], [3.0067, -3.0067, 2.446], [3.0067, 3.0067, -2.446]], "fractional_sites": [["Ta", 0.6603, 0.1603, 0.8206], ["Ta", 0.3397, 0.8397, 0.1794], ["Ta", 0.1603, 0.3397, 0.5], ["Ta", 0.8397, 0.6603, 0.5], ["Be", 0.25, 0.25, 0.0], ["Be", 0.75, 0.75, 0.0]]}, "by_method": {"r²SCAN": {"rho_lambda_1e-16_ohm_m2": {"along a": 13.9, "along c": 9.15, "mean": 11.9}, "ballistic_conductance_1e15_S_m2": {"(001)": 0.72, "(100)": 0.547, "(110)": 0.569, "(101)": 0.685, "(111)": 0.664, "mean over all planes": 0.633}, "area_of_both_spins_per_A2": 25.8, "mean_speed_1e5_m_s": 4.48, "states_per_eV_and_atom": 0.572}, "PBEsol": {"rho_lambda_1e-16_ohm_m2": {"along a": 13.6, "along c": 7.36, "mean": 10.6}, "ballistic_conductance_1e15_S_m2": {"(001)": 0.87, "(100)": 0.574, "(110)": 0.604, "(101)": 0.794, "(111)": 0.759, "mean over all planes": 0.708}, "area_of_both_spins_per_A2": 28.9, "mean_speed_1e5_m_s": 4.08, "states_per_eV_and_atom": 0.774}, "RPBE": {"rho_lambda_1e-16_ohm_m2": {"along a": 14.0, "along c": 9.07, "mean": 11.8}, "ballistic_conductance_1e15_S_m2": {"(001)": 0.726, "(100)": 0.546, "(110)": 0.57, "(101)": 0.688, "(111)": 0.667, "mean over all planes": 0.634}, "area_of_both_spins_per_A2": 25.8, "mean_speed_1e5_m_s": 4.12, "states_per_eV_and_atom": 0.652}, "r²SCAN with spin–orbit coupling": {"rho_lambda_1e-16_ohm_m2": {"along a": 14.2, "along c": 9.55, "mean": 12.2}, "ballistic_conductance_1e15_S_m2": {"(001)": 0.693, "(100)": 0.537, "(110)": 0.554, "(101)": 0.663, "(111)": 0.643, "mean over all planes": 0.614}, "area_of_both_spins_per_A2": 25.0, "mean_speed_1e5_m_s": 4.21, "states_per_eV_and_atom": 0.59}, "LAK": {"rho_lambda_1e-16_ohm_m2": {"along a": 15.1, "along c": 10.3, "mean": 13.1}, "ballistic_conductance_1e15_S_m2": {"(001)": 0.641, "(100)": 0.505, "(110)": 0.518, "(101)": 0.618, "(111)": 0.6, "mean over all planes": 0.574}, "area_of_both_spins_per_A2": 23.4, "mean_speed_1e5_m_s": 4.53, "states_per_eV_and_atom": 0.526}, "TASK": {"rho_lambda_1e-16_ohm_m2": {"along a": 14.3, "along c": 9.57, "mean": 12.3}, "ballistic_conductance_1e15_S_m2": {"(001)": 0.69, "(100)": 0.534, "(110)": 0.551, "(101)": 0.66, "(111)": 0.64, "mean over all planes": 0.611}, "area_of_both_spins_per_A2": 24.9, "mean_speed_1e5_m_s": 4.76, "states_per_eV_and_atom": 0.519}, "HSE06": {"rho_lambda_1e-16_ohm_m2": {"along a": 15.5, "along c": 10.3, "mean": 13.3}, "ballistic_conductance_1e15_S_m2": {"(001)": 0.635, "(100)": 0.493, "(110)": 0.508, "(101)": 0.611, "(111)": 0.592, "mean over all planes": 0.565}, "area_of_both_spins_per_A2": 23.0, "mean_speed_1e5_m_s": 5.25, "states_per_eV_and_atom": 0.44}}, "mean_rho_lambda": {"range_across_methods_as_percent_of_their_mean": 22.0, "over_copper's_in_the_same_functional": {"r²SCAN": 1.8, "PBEsol": 1.62, "RPBE": 1.71, "r²SCAN with spin–orbit coupling": 1.86, "LAK": 1.98, "TASK": 1.87, "HSE06": 2.02}}, "sheets_in_r²SCAN_at_0_K_with_at_least_1_percent_of_the_area": [{"copies": 2, "form": "closed, around electrons", "percent_of_the_area": 43.0, "mean_speed_1e5_m_s": 4.81}, {"copies": 1, "form": "closed, around holes", "percent_of_the_area": 13.0, "mean_speed_1e5_m_s": 5.1}, {"copies": 2, "form": "closed, around holes", "percent_of_the_area": 16.0, "mean_speed_1e5_m_s": 4.7}, {"copies": 4, "form": "closed, around holes", "percent_of_the_area": 22.0, "mean_speed_1e5_m_s": 3.56}, {"copies": 1, "form": "closed, around electrons", "percent_of_the_area": 1.7, "mean_speed_1e5_m_s": 2.69}, {"copies": 2, "form": "closed, around holes", "percent_of_the_area": 3.0, "mean_speed_1e5_m_s": 4.99}, {"copies": 2, "form": "closed, around holes", "percent_of_the_area": 1.3, "mean_speed_1e5_m_s": 4.24}], "percent_of_the_projected_states_within_0.1_eV_of_the_Fermi_level_in_r²SCAN": {"Ta s": 5, "Ta p": 6, "Ta d": 80, "Be s": 2, "Be p": 6}, "notes_on_the_results": {"doubts": ["In HSE06 the program warned of a possible lower state, with a gap or unpaired spins, though true metals can get that warning too. A search of the primitive cell found none."]}, "run_times": ["r²SCAN relaxation of the crystal, with a search for lower electronic states, in the DFT code (6 atoms): 197 s on 32 vCPUs (AMD EPYC).", "PBEsol relaxation of the crystal, with a search for lower electronic states, in the DFT code (6 atoms): 165 s on 32 vCPUs (Intel Xeon).", "RPBE relaxation of the crystal, with a search for lower electronic states, in the DFT code (6 atoms): 128 s on 32 vCPUs (AMD EPYC).", "r²SCAN Fermi surface, in the DFT code (6 atoms): 51 s on 16 vCPUs (AMD EPYC 9755).", "PBEsol Fermi surface, in the DFT code (6 atoms): 20 s on 16 vCPUs (Intel Xeon).", "RPBE Fermi surface, in the DFT code (6 atoms): 26 s on 16 vCPUs (Intel Xeon).", "r²SCAN with spin–orbit coupling Fermi surface, in the DFT code (6 atoms): 48 s on 16 vCPUs (Intel Xeon 6975P-C).", "LAK Fermi surface, in the DFT code (6 atoms): 17 s on 16 vCPUs (Intel Xeon).", "TASK Fermi surface, in the DFT code (6 atoms): 18 s on 16 vCPUs (Intel Xeon 6975P-C).", "HSE06 Fermi surface, in the DFT code (6 atoms): 44 s on 16 vCPUs (Intel Xeon 6975P-C).", "HSE06 Fermi surface after a search for lower electronic states, in the DFT code (6 atoms): 451 s on 16 vCPUs (AMD EPYC 9755)."]}